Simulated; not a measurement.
{"material": "amorphous Ge₃₅Si₈S₅₇", "family": "chalcogenide glasses", "design": {"Ge": 35, "As": 0, "Sb": 0, "Si": 8, "Ga": 0, "chalcogens": {"S": 100}}, "nominal_atomic_percent": {"Ge": 35, "Si": 8, "S": 57.0}, "method": "One small cell of this glass, which a learned potential quenched from the melt. r²SCAN-D3 in the DFT code relaxed the atoms without spin, in a cell whose volume the potential had set, and HSE06 was run on the result. A gap lies between a cell's highest filled and lowest empty levels at Γ. The gap without tail states leaves about four orbitals per hundred atoms out of each band. The formation energy is from the elements' crystals, with no correction. The quench is many orders of magnitude faster than any real melt's, and the glass has no hydrogen or pores, so a deposited film may be denser or lighter. This composition may crystallise or unmix when it is really melted. In tests r²SCAN-D3 lowered the potential's resting cells by 20 to 75 meV/atom, so the potential's structures are approximate.", "check_against_measurements": "None of these values has been checked against measurements.", "atoms_in_the_cell": {"Ge": 28, "S": 46, "Si": 6}, "shows_crystalline_order": false, "formation_energy_ev_per_atom": -0.32, "r2scan_gap_ev": 1.127, "r2scan_gap_without_tail_states_ev": 2.07, "hse06_gap_ev": 1.595, "hse06_gap_without_tail_states_ev": 2.562, "relaxation": {"converged": true, "steps": 18, "energy_change_ev": -1.897, "largest_force_left_ev_per_angstrom": 0.032}, "structure_from_the_learned_potential": {"cubic_cell_side_angstrom": 12.709, "positions_angstrom": {"Ge": [[1.128, 11.899, 1.517], [1.468, 6.169, 8.413], [1.71, 2.984, 9.707], [7.889, 7.809, 8.577], [3.693, 10.07, 8.512], [10.563, 1.83, 7.806], [9.393, 3.728, 11.644], [11.469, 9.049, 4.572], [9.031, 8.798, 5.175], [4.804, 0.197, 2.147], [5.578, 8.629, 7.615], [9.46, 10.971, 7.644], [2.285, 2.532, 1.047], [10.512, 5.318, 6.368], [2.161, 12.154, 11.849], [6.953, 10.164, 12.554], [10.546, 6.151, 2.747], [4.74, 4.194, 0.371], [10.274, 12.429, 1.501], [2.68, 0.143, 7.742], [6.855, 1.543, 8.468], [0.077, 9.623, 7.461], [7.184, 1.662, 1.293], [11.785, 4.233, 0.182], [4.394, 7.795, 12.089], [10.224, 2.987, 3.846], [2.099, 10.041, 10.471], [8.448, 11.939, 11.319]], "S": [[11.104, 3.162, 9.949], [9.013, 0.158, 8.85], [1.9, 6.983, 6.246], [2.959, 1.477, 5.976], [10.629, 12.028, 12.075], [11.998, 12.238, 2.849], [9.52, 9.341, 9.149], [11.701, 6.471, 8.213], [1.015, 0.778, 9.039], [1.848, 9.889, 2.377], [2.25, 8.116, 11.646], [9.574, 1.87, 1.687], [4.61, 6.656, 8.428], [3.016, 4.517, 1.783], [2.444, 0.879, 2.644], [8.608, 11.216, 2.395], [8.637, 6.964, 6.503], [4.201, 4.557, 5.612], [1.1, 3.906, 7.454], [4.189, 11.458, 0.226], [2.25, 10.816, 6.809], [3.963, 3.083, 8.894], [7.365, 1.172, 11.753], [4.846, 5.692, 11.437], [6.8, 3.964, 1.15], [6.454, 1.043, 6.203], [11.169, 8.621, 2.167], [5.721, 9.085, 10.851], [4.958, 11.0, 3.439], [12.692, 9.949, 9.768], [8.676, 8.601, 12.686], [8.515, 3.198, 7.657], [7.906, 8.108, 3.327], [9.785, 1.027, 5.174], [11.458, 11.463, 6.806], [11.685, 6.712, 4.778], [4.742, 8.102, 1.594], [9.316, 5.866, 10.598], [7.977, 3.628, 4.267], [7.944, 10.583, 6.044], [4.475, 12.187, 8.884], [0.289, 2.244, 0.13], [0.018, 5.707, 11.37], [3.942, 2.235, 12.257], [12.522, 5.166, 2.077], [5.126, 8.0, 5.445]], "Si": [[11.23, 5.336, 9.943], [3.945, 6.546, 6.415], [8.119, 2.209, 5.78], [3.122, 3.33, 6.995], [9.119, 9.172, 1.94], [3.894, 10.039, 1.903]]}}, "structure_relaxed_by_dft": {"cubic_cell_side_angstrom": 12.709, "positions_angstrom": {"Ge": [[1.27, 11.957, 1.105], [1.443, 6.224, 8.448], [1.268, 2.977, 9.751], [7.795, 7.482, 8.771], [3.641, 9.979, 8.383], [9.896, 1.553, 8.085], [9.843, 3.369, 11.842], [11.701, 8.818, 4.699], [9.157, 8.643, 5.182], [5.027, 0.358, 1.756], [5.597, 8.419, 7.571], [9.269, 10.722, 7.741], [2.641, 2.813, 0.765], [10.381, 5.382, 6.557], [2.512, 12.38, 11.299], [7.192, 10.095, 12.607], [10.746, 5.92, 2.845], [5.06, 4.403, 0.204], [10.333, 12.407, 1.329], [2.306, 0.123, 7.717], [5.931, 1.669, 8.553], [12.545, 9.605, 7.594], [7.161, 1.615, 0.956], [12.026, 4.296, 0.265], [4.667, 7.968, 12.023], [9.859, 3.364, 4.439], [2.194, 9.931, 10.434], [8.465, 11.838, 11.16]], "S": [[11.426, 3.255, 9.896], [8.239, 12.405, 8.857], [1.868, 7.28, 6.403], [2.56, 1.383, 5.906], [10.651, 12.316, 11.861], [12.222, 12.364, 2.508], [9.397, 9.122, 9.22], [11.613, 6.469, 8.346], [0.741, 0.695, 9.142], [2.067, 10.188, 2.309], [2.516, 8.047, 11.666], [9.167, 1.554, 2.0], [4.584, 6.437, 8.313], [3.269, 4.831, 1.473], [2.97, 1.218, 2.344], [8.986, 11.008, 2.42], [8.542, 6.828, 6.515], [3.878, 4.546, 5.346], [1.012, 3.974, 7.42], [4.435, 11.614, 0.065], [1.966, 10.751, 6.858], [4.006, 3.149, 8.63], [7.208, 1.063, 11.535], [5.732, 6.039, 11.606], [6.985, 3.828, 1.194], [5.98, 1.183, 6.244], [11.348, 8.325, 2.262], [5.891, 9.288, 10.743], [5.243, 11.386, 3.234], [0.073, 9.611, 9.919], [8.816, 8.442, 12.677], [8.047, 3.21, 8.06], [8.004, 8.036, 3.332], [9.439, 1.314, 5.635], [11.228, 11.527, 7.146], [11.742, 6.437, 4.966], [5.04, 8.378, 1.517], [9.299, 5.484, 10.899], [7.642, 3.895, 4.61], [7.916, 10.354, 6.017], [4.166, 12.249, 8.881], [0.638, 2.398, 12.695], [0.062, 5.927, 11.531], [4.247, 2.539, 11.946], [0.04, 4.941, 2.254], [5.086, 7.898, 5.361]], "Si": [[11.248, 5.381, 10.165], [3.834, 6.489, 6.323], [7.634, 2.419, 6.109], [2.962, 3.297, 6.818], [9.331, 8.937, 1.936], [4.11, 10.277, 1.795]]}}, "run_times": ["a learned potential's quench at 0.5 K/ps in LAMMPS, 4 melts to a run, 4 runs (400 atoms): 4,792 to 6,111 s each on 4 vCPUs (Intel Xeon).", "a learned potential's quench of 6 small cells in LAMMPS (79 atoms): 277 s on 4 vCPUs (AMD EPYC).", "r²SCAN-D3 relaxation, 6 runs (79 to 81 atoms): 75 to 143 s each on 16 vCPUs (AMD EPYC, Intel Xeon).", "r²SCAN-D3 single point, 6 runs (79 to 81 atoms): 8 to 13 s each on 16 vCPUs (AMD EPYC, Intel Xeon).", "HSE06 single point, 6 runs (79 to 81 atoms): 15 to 44 s each on 16 vCPUs (AMD EPYC, Intel Xeon)."]}